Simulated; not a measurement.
{"reaction": "Mo(N(CH3)2)4 + HCOOH → Mo(N(CH3)2)3(HCOO) + HN(CH3)2", "what": "Protolysis in the gas: the HCOO of HCOOH takes the place of N(CH3)2 on Mo, and that leaves with its H.", "abbreviations": {"HCOO": "formate"}, "about": "One reaction of two uncharged molecules in the gas. The first is a precursor for atomic layer or chemical vapour deposition, a fragment of one or the product of its earlier exchanges, and the other a co-reactant, etchant, by-product or radical that it may meet. Such reactions run where doses overlap, and are only analogues of those on a surface. The reaction was listed by rule, so the same pair may react faster in another way, and its molecules may never have been made. Each is taken as a monomer, though some, such as BH3 and many of Al's, dimerise. Formulas show which atoms are joined, and no multiple bonds.", "method": {"program": "PySCF 2.15.1, in Gaussian basis sets with density fitting. Elements beyond Kr have scalar-relativistic core potentials, and lighter ones no relativity.", "search": "The learned potential OrbMol-v2 searched each molecule's shapes, conformers and spins. It sought the path from random guesses with the bonds half made, and by drawing the free molecules together, and followed each saddle down on both sides. Isomers of one complex are taken to interconvert freely.", "structures": "The lowest few forms of each molecule and the lowest path's saddles were relaxed in ωB97X-D3(BJ), in def2-TZVP with def2-SVP on C and H. So were that path's intermediates, and the reactants' complex and the deepest one where the potential binds them by over 34 kJ/mol, in one whole spin. That functional also gave the harmonic vibrations (by finite differences), the dipoles, the Mayer bond orders and the Hirshfeld charges, whose free atoms are spherical, spin-restricted Hartree–Fock ones.", "energies": "Single points on those structures in def2-TZVPD, with no counterpoise correction. ωB97M-V is the main method, and each molecule has the spin that is lowest in it. Open shells are unrestricted, and so is a singlet saddle, pair's complex or molecule with a partly filled d shell, where ωB97X-D3(BJ) finds that lower. Those states were tested for stability only in that functional, from which the others start. The d⁰ molecules of Cr, Ru and Os were tested too, unless a doubt says otherwise, but are taken as open shells only where all four functionals prefer that by 8 kJ/mol or more, since exact exchange favours it. Other singlet molecules are restricted and untested. r²SCAN has no exact exchange, and usually puts barriers too low. Spin–orbit coupling is left out, but for the levels of free O, OH and halogen atoms, which are from separate first-order PBE0 runs in our DFT code.", "thermal_terms": "Ideal gases at 1 bar, of rigid rotors with unscaled harmonic vibrations, each in one conformer. The entropy of modes under about 100 cm⁻¹ is damped by Grimme's formula. All the methods share these terms.", "rates": "Transition-state theory from the free reactants over each saddle, with Eckart's tunnelling. That is in series with their meeting, as hard spheres 5 Å across, and with the products' parting, by detailed balance with such a meeting (or for a single product, with its falling apart at kT/h). They're forward rates, in the limit of high pressure, with any complex in a steady state. An error of 10 kJ/mol changes one eightfold at 300 °C. The shared entropies' error can be tenfold too, and isn't in the spread."}, "known_errors": ["Against measurements on small molecules, ωB97M-V missed three of our five marks. Its reaction enthalpies are off by 7 kJ/mol on average (8%) in 27 cases with no transition metal, which passed, and by 20 (24%) in 14 with one, which missed. Its 16 rates of abstraction are off threefold on average, which passed. Its 12 other rates are off twentyfold, and their changes between like cases by 106%, which missed. The worst are its only two of transition metals: Ti(NMe2)4 with NH3 is ten million times too slow, for no known reason, and Fe(CO)4 with H2, which changes spin, 20,000 times too fast. Its 20 activation energies are off by 7 kJ/mol (42%), which missed. In that order CCSD(T), which lacks that Ti case, is off by 6%, 16%, elevenfold, eightfold and 21%. Four more cases have no calculated rate. Nearly all the rates are of silanes and germanes, and none is of Mo, W, Ru, Rh or Ir, nor of an exchange between centres, a silylation, an addition to an oxo or a transfer of O.", "In 47 random cases with a rate, most of them small, a separate search from other random starts gave one over ten times higher in 1 (2%), by 300,000 times, and over ten times lower in 2.", "DFT refines only the potential's lowest saddle for a stage, unless that fails. "], "molecules": {"Mo(N(CH3)2)4": {"spin": "singlet", "reacting_bonds": ["Mo–N 1.93 Å, order 0.96"], "charges_e": ["Mo +0.64"], "dipole_D": 0.0, "symmetry_number": 4}, "HCOOH": {"spin": "singlet", "reacting_bonds": ["H–O 0.97 Å, order 0.95"], "dipole_D": 1.52, "symmetry_number": 1}, "Mo(N(CH3)2)3(HCOO)": {"spin": "singlet", "other_spins_over_it_kJ_mol": {"triplet": {"ωB97M-V": 10.9, "PW6B95-D3(BJ)": 11.3, "PBE0-D3(BJ)": 3.4, "r²SCAN-D4": 0.3}}, "reacting_bonds": ["Mo–O 2.11 Å, order 0.53; summed over that group's 2 donor atoms, 0.86"], "charges_e": ["Mo +0.66"], "dipole_D": 1.6, "symmetry_number": 1}, "HN(CH3)2": {"spin": "singlet", "reacting_bonds": ["H–N 1.01 Å, order 0.98"], "dipole_D": 1.07, "symmetry_number": 1}}, "reaction_enthalpy_at_298_K_kJ_mol": {"ωB97M-V": -54.9, "PW6B95-D3(BJ)": -54.8, "PBE0-D3(BJ)": -42.8, "r²SCAN-D4": -53.7, "range": "12.1 kJ/mol, 23% of their mean size", "signs": "agree"}, "of_which_zero_point_kJ_mol": 6.6, "reaction_entropy_at_298_K_J_mol_K": 0.6, "ωB97M-V_reaction_free_energy_at_1_bar_kJ_mol": {"100 °C": -55.6, "200 °C": -56.5, "300 °C": -57.4, "400 °C": -58.3}, "paths": [{"whole_spin": "singlet", "tries": 100, "path": "The lowest found. A lower one may exist.", "stages": [{"no_barrier": "On the potential the free reactants can fall together into the products' complex with no barrier. ωB97X-D3(BJ) single points at 20 places on that approach, from +6 to -98 kJ/mol over those molecules in their lowest spins, show none over 4 kJ/mol, though one between two of them wouldn't show, and that functional and basis tend to bind more than ωB97M-V does."}], "lowest_complexes_found": [{"what": "the products' complex", "enthalpy_over_the_free_reactants_at_298_K_kJ_mol": {"ωB97M-V": -116.7, "PW6B95-D3(BJ)": -110.5, "PBE0-D3(BJ)": -89.6, "r²SCAN-D4": -112.2, "range": "27.1 kJ/mol, 25% of their mean size", "signs": "agree"}, "entropy_at_298_K_J_mol_K": -181.9, "parting": ["Mo–N 2.45 Å, order 0.25", "H–O 2.66 Å, order 0.00"], "forming": ["Mo–O 2.26 Å, order 0.42; summed over that group's 2 donor atoms, 0.84", "H–N 1.02 Å, order 0.93"], "charge_on_the_first_reactants_atoms_e": 0.23}, {"what": "the reactants' complex", "enthalpy_over_the_free_reactants_at_298_K_kJ_mol": {"ωB97M-V": -39.6, "PW6B95-D3(BJ)": -35.5, "PBE0-D3(BJ)": -43.8, "r²SCAN-D4": -44.6, "range": "9.1 kJ/mol, 22% of their mean size", "signs": "agree"}, "entropy_at_298_K_J_mol_K": -155.9, "parting": ["Mo–N 1.98 Å, order 0.76", "H–O 1.03 Å, order 0.83"], "forming": ["Mo–O 3.73 Å, order 0.00", "H–N 1.66 Å, order 0.14"], "charge_on_the_first_reactants_atoms_e": 0.12}]}], "rates": {"no_saddle": "The methods enter only by the reaction's free energy, so their agreement says nothing of the rate's error.", "°C": [100, 200, 300, 400], "log10_rate_constant_cm3_per_molecule_and_s": {"hard spheres": [-9.5, -9.4, -9.4, -9.3]}, "ωB97M-V_log10_chance_per_collision": [0.0, 0.0, 0.0, 0.0], "ωB97M-V_limited_at_300_°C_by": "the reactants' meeting, so this is only a ceiling, and the need to line up can make the real rate far lower"}, "run_times": ["search over shapes, conformers and spins, with the learned potential OrbMol-v2, 2 runs (32 to 37 atoms): 236 to 382 s each on 16 vCPUs (AMD EPYC).", "ωB97X-D3(BJ) relaxations and vibrations, and single points in four functionals, in PySCF, 2 runs (32 to 37 atoms): 9,004 to 11,199 s each on 16 vCPUs (AMD EPYC).", "search over shapes, conformers and spins, with the learned potential OrbMol-v2, 2 runs (5 to 10 atoms): 21 to 25 s each on 4 vCPUs (AMD EPYC).", "ωB97X-D3(BJ) relaxations and vibrations, and single points in four functionals, in PySCF, 2 runs (5 to 10 atoms): 63 to 95 s each on 4 vCPUs (AMD EPYC).", "search for a reaction's path, with the learned potential OrbMol-v2 (42 atoms): 1,927 s on 16 vCPUs (AMD EPYC).", "ωB97X-D3(BJ) single points along a path, in PySCF (42 atoms): 3,429 s on 32 vCPUs (Intel Xeon).", "ωB97X-D3(BJ) relaxation of a complex, its vibrations, and single points in four functionals, in PySCF, 2 runs (42 atoms): 13,469 to 13,955 s each on 32 vCPUs (AMD EPYC, Intel Xeon)."]}